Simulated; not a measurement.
{"material": "R-3m LaCuO₂(01-12) on P6₃mc AlN(10-10)", "family": "junctions of semiconductors and insulators", "design": {"substrate": "AlN", "film": "LaCuO2", "fit": 1}, "method": "One abrupt interface between two stoichiometric slabs in vacuum, at 0 K, with the film strained to the substrate. Indices are on the axes of each space group's standard setting. Each crystal was relaxed beforehand in r²SCAN+rVV10 in VASP. The learned potential PET-MAD ranked its faces and endings, and with D3 chose the arrangement, and but for magnetic metals and some other magnets set the film's thinning and inner displacements and each slab's far face, which DFT holds as they are. r²SCAN+rVV10 in our DFT code (PAW, 480 eV, dipole correction) relaxed up to 6 Å on each side of the interface, and the same atoms of each slab alone, for up to three pairs of endings. The values are those of the pair with the highest work of separation less the cost of its two cuts, which is the potential's less what the bare slabs gain in DFT. Band edges are those of the unstrained bulk crystals in HSE06, plus any spin–orbit shift from r²SCAN in VASP, lined up by the atoms' potentials in each slab's middle, and followed to the interface along any field there.", "check_against_measurements": {"summary": "The valence offsets were compared with published measurements on 103 pairs, whatever face was measured, and the conduction offsets on 40, many of them derived from measured gaps. They were 0.91 and 0.93 eV off (root mean square). Half of the valence offsets were within 0.38 eV, but 19 missed by over 1 eV, and the worst by 3.9 eV. Sorted afterwards, those with a face that is said to be made neutral by a partly filled plane, or with a warning of a field, did no better than predicting no change, and those with a gap of over 6 eV were about 1.2 eV off. The work and the dipole are unchecked. About a fifth of the library was added after this comparison: most of its magnets, ordered alloys and semimetals, every crystal of over 24 atoms, and those with Pr, Nd or a noble gas.", "properties": {"valence offset": {"bar": "missed, with a mean error in a change of 0.92 eV, against a bar of 0.35 and 1.76 for predicting no change", "least_change_taken_as_resolved": "0.95 eV"}, "conduction offset": {"bar": "missed, with a mean error in a change of 0.70 eV, against a bar of 0.35 and 1.42 for predicting no change", "least_change_taken_as_resolved": "0.95 eV"}}}, "known_limit": "Our DFT code often warns that a k-mesh, which is shifted off Γ, lacks the crystal's symmetry. For 107 bulk crystals with that warning, the HSE06 gaps were within 0.1 eV of VASP's. Its effect on the slabs is untested.", "warnings": ["Nothing tests how far the two crystals would react in time, or whether this interface could be grown. Other faces, endings or oxygen contents can give very different values."], "caution": "Some of these results are doubtful; see the notes after them.", "substrate": {"formula": "AlN", "space_group": "P6_3mc", "lattice_lengths_A": [3.102, 3.102, 4.972], "face": "(10-10)", "cells_in_the_ending": 1, "outer_planes_before_relaxing": "AlN, AlN at 0.9 Å, AlN at 2.7 Å", "on_the_relaxed_bare_face": "each element's outermost atom lies at a depth of 0.0 Å for N and 0.2 Å for Al", "hse06_gap_eV": 5.64, "r2scan_rvv10_gap_without_spin_orbit_coupling_eV": 4.88, "spin_orbit_coupling_included": false, "bare_ionisation_energy_eV": 6.85, "bare_electron_affinity_eV": 1.21}, "film": {"formula": "LaCuO2", "space_group": "R-3m", "lattice_lengths_A": [3.832, 3.832, 16.906], "face": "(01-12)", "cells_in_the_ending": 1, "outer_planes_before_relaxing": "O, LaCu at 0.7 Å, O at 1.3 Å", "on_the_relaxed_bare_face": "each element's outermost atom lies at a depth of 0.0 Å for O, 0.5 Å for La and 0.5 Å for Cu", "note": "The lattice lengths are the unstrained crystal's, and the bare levels the strained film's.", "hse06_gap_eV": 3.82, "r2scan_rvv10_gap_without_spin_orbit_coupling_eV": 2.72, "spin_orbit_coupling_included": true, "bare_ionisation_energy_eV": 5.25, "bare_electron_affinity_eV": 1.44}, "fit": "4 cells of LaCuO₂(01-12) on 6 of AlN(10-10), with [01-1-1] along [1-210], in 92.5 Å² and 264 atoms; the film is strained by +2.5% and −2.7% in the plane and −0.3% along its normal", "values": {"valence_offset_eV": 0.27, "conduction_offset_eV": -1.56, "work_of_separation_J_per_m2": 1.57, "shortest_distance_across_A": 1.79, "interface_dipole_eV": -1.33, "alignment": "straddling (type I), with the lower conduction edge in LaCuO₂ and the higher valence edge in LaCuO₂"}, "standard_errors": {}, "definitions": {"valence_offset_eV": "The film's valence edge less the substrate's.", "conduction_offset_eV": "The film's conduction edge less the substrate's.", "work_of_separation_J_per_m2": "The energy to part the interface into two relaxed slabs, with the film still strained.", "shortest_distance_across_A": "The shortest distance between an atom of the substrate and one of the film.", "interface_dipole_eV": "How far joining raises the film's levels against the substrate's, from where a common vacuum level puts them."}, "search": ["the learned potential PET-MAD, with D3's dispersion, relaxed 32 placings, and has a work of separation of 1.68 J/m² for this one", "AlN ends, before relaxing and in one cell of its face, in AlN, AlN at 0.9 Å, AlN at 2.7 Å", "LaCuO₂ ends, before relaxing and in one cell of its face, in O, LaCu at 0.7 Å, O at 1.3 Å"], "other_endings": [], "bonding": "shortest distance across 1.79 Å (O–Al, the film's atom first); contacts within 1.17 times their covalent radii and 0.7 Å of both atoms' shortest: O–Al 4.3 per nm² at 1.79–1.88 Å, La–N 5.4 per nm² at 2.60–3.17 Å, La–Al 5.4 per nm² at 3.12–3.59 Å", "structure": {"cell_A": [[6.203, 0.0, 0.0], [0.0, 14.915, 0.0], [0.0, 0.0, 48.0]], "symbols": "Al N Al N Al N Al N Al N Al N Al N Al N Al N Al N Al N Al N Al N Al N Al N Al N Al N Al N Al N Al N Al N Al N Al N Al N Al N Al N Al N Al N Al N Al N Al N Al N Al N Al N Al N Al N Al N Al N Al N Al N Al N Al N Al N Al N Al N Al N Al N Al N Al N Al N Al N Al N Al N Al N Al N Al N Al N Al N Al N Al N Al N Al N Al N Al N Al N Al N Al N Al N Al N Al N Al N Al N Al N Al N Al N Al N Al N Al N Al N Al N Al N Al N Al N Al N O La Cu O O La Cu O O La Cu O O La Cu O O La Cu O O La Cu O O La Cu O O La Cu O O La Cu O O La Cu O O La Cu O O La Cu O O La Cu O O La Cu O O La Cu O O La Cu O O La Cu O O La Cu O O La Cu O O La Cu O O La Cu O O La Cu O O La Cu O O La Cu O", "substrate_atoms": 168, "positions_from_the_learned_potential_A": [[3.1, 4.84, 6.72], [3.1, 3.09, 6.52], [1.55, 2.5, 7.29], [1.55, 0.6, 7.35], [1.55, 4.95, 9.2], [1.55, 3.06, 9.16], [6.2, 2.49, 10.04], [6.2, 0.59, 10.05], [3.1, 4.96, 11.84], [3.1, 3.07, 11.84], [1.55, 2.48, 12.74], [1.55, 0.58, 12.74], [1.55, 4.96, 14.53], [1.55, 3.07, 14.53], [0.0, 2.48, 15.42], [0.0, 0.58, 15.42], [3.1, 4.96, 17.21], [3.1, 3.07, 17.21], [1.55, 2.48, 18.11], [1.55, 0.58, 18.11], [1.57, 4.96, 19.89], [1.56, 3.07, 19.9], [0.0, 2.45, 20.76], [0.0, 0.57, 20.74], [3.11, 4.9, 22.62], [3.14, 3.04, 22.59], [1.56, 2.48, 23.4], [1.51, 0.64, 23.42], [3.1, 9.81, 6.72], [3.1, 8.06, 6.52], [1.55, 7.48, 7.29], [1.55, 5.58, 7.35], [1.55, 9.92, 9.2], [1.55, 8.04, 9.16], [6.2, 7.46, 10.04], [6.2, 5.56, 10.05], [3.1, 9.94, 11.84], [3.1, 8.04, 11.84], [1.55, 7.45, 12.74], [1.55, 5.55, 12.74], [1.55, 9.94, 14.53], [1.55, 8.04, 14.53], [0.0, 7.45, 15.42], [0.0, 5.55, 15.42], [3.1, 9.94, 17.21], [3.1, 8.04, 17.21], [1.55, 7.45, 18.11], [1.55, 5.55, 18.11], [1.56, 9.95, 19.92], [1.55, 8.06, 19.9], [0.01, 7.47, 20.77], [6.2, 5.58, 20.72], [3.06, 9.96, 22.76], [3.06, 8.04, 22.63], [1.56, 7.24, 23.46], [1.51, 5.42, 23.36], [3.1, 14.78, 6.72], [3.1, 13.03, 6.52], [1.55, 12.45, 7.29], [1.55, 10.55, 7.35], [1.55, 14.89, 9.2], [1.55, 13.01, 9.16], [6.2, 12.43, 10.04], [6.2, 10.53, 10.05], [3.1, 14.91, 11.84], [3.1, 13.01, 11.84], [1.55, 12.42, 12.74], [1.55, 10.52, 12.74], [1.55, 14.91, 14.53], [1.55, 13.01, 14.53], [0.0, 12.42, 15.42], [0.0, 10.52, 15.42], [3.1, 14.91, 17.21], [3.1, 13.01, 17.21], [1.55, 12.42, 18.11], [1.55, 10.52, 18.11], [1.57, 0.0, 19.89], [1.55, 13.01, 19.88], [0.02, 12.41, 20.75], [6.2, 10.52, 20.81], [3.12, 0.07, 22.67], [3.08, 13.07, 22.55], [1.57, 12.45, 23.47], [1.5, 10.6, 23.55], [6.2, 4.84, 6.72], [6.2, 3.09, 6.52], [4.65, 2.5, 7.29], [4.65, 0.6, 7.35], [4.65, 4.95, 9.2], [4.65, 3.06, 9.16], [3.1, 2.49, 10.04], [3.1, 0.59, 10.05], [6.2, 4.96, 11.84], [6.2, 3.07, 11.84], [4.65, 2.48, 12.74], [4.65, 0.58, 12.74], [4.65, 4.96, 14.53], [4.65, 3.07, 14.53], [3.1, 2.48, 15.42], [3.1, 0.58, 15.42], [6.2, 4.96, 17.21], [6.2, 3.07, 17.21], [4.65, 2.48, 18.11], [4.65, 0.58, 18.11], [4.64, 4.96, 19.88], [4.65, 3.07, 19.89], [3.12, 2.46, 20.79], [3.11, 0.57, 20.8], [0.01, 4.91, 22.45], [6.2, 3.05, 22.54], [4.68, 2.44, 23.46], [4.72, 0.59, 23.49], [6.2, 9.81, 6.72], [6.2, 8.06, 6.52], [4.65, 7.48, 7.29], [4.65, 5.58, 7.35], [4.65, 9.92, 9.2], [4.65, 8.04, 9.16], [3.1, 7.46, 10.04], [3.1, 5.56, 10.05], [6.2, 9.94, 11.84], [6.2, 8.04, 11.84], [4.65, 7.45, 12.74], [4.65, 5.55, 12.74], [4.65, 9.94, 14.53], [4.65, 8.04, 14.53], [3.1, 7.45, 15.42], [3.1, 5.55, 15.42], [6.2, 9.94, 17.21], [6.2, 8.04, 17.21], [4.65, 7.45, 18.11], [4.65, 5.55, 18.11], [4.64, 9.95, 19.92], [4.64, 8.05, 19.92], [3.08, 7.45, 20.78], [3.11, 5.56, 20.8], [0.03, 9.98, 22.66], [0.01, 8.04, 22.67], [4.62, 7.25, 23.14], [4.71, 5.49, 23.42], [6.2, 14.78, 6.72], [6.2, 13.03, 6.52], [4.65, 12.45, 7.29], [4.65, 10.55, 7.35], [4.65, 14.89, 9.2], [4.65, 13.01, 9.16], [3.1, 12.43, 10.04], [3.1, 10.53, 10.05], [6.2, 14.91, 11.84], [6.2, 13.01, 11.84], [4.65, 12.42, 12.74], [4.65, 10.52, 12.74], [4.65, 14.91, 14.53], [4.65, 13.01, 14.53], [3.1, 12.42, 15.42], [3.1, 10.52, 15.42], [6.2, 14.91, 17.21], [6.2, 13.01, 17.21], [4.65, 12.42, 18.11], [4.65, 10.52, 18.11], [4.64, 14.9, 19.89], [4.65, 13.0, 19.9], [3.07, 12.42, 20.76], [3.1, 10.52, 20.86], [0.01, 0.03, 22.53], [0.01, 13.04, 22.56], [4.62, 12.32, 23.07], [4.68, 10.58, 23.54], [4.34, 8.41, 41.48], [5.6, 10.28, 41.05], [2.63, 8.42, 40.94], [0.89, 12.14, 40.48], [5.63, 10.28, 38.68], [0.87, 8.41, 38.07], [3.95, 10.28, 38.03], [2.25, 10.28, 37.42], [0.78, 8.41, 35.63], [2.19, 10.28, 34.99], [5.29, 8.42, 34.99], [3.59, 12.16, 34.35], [2.03, 10.27, 32.55], [3.43, 8.42, 31.91], [0.33, 10.28, 31.91], [4.84, 10.3, 31.27], [3.47, 8.44, 29.49], [5.15, 10.27, 28.99], [1.78, 8.34, 28.83], [0.0, 12.4, 28.37], [4.44, 10.28, 26.76], [5.91, 8.66, 25.88], [2.66, 10.28, 26.77], [0.88, 10.29, 26.86], [4.34, 12.14, 41.48], [5.6, 14.01, 41.05], [2.63, 12.15, 40.94], [0.89, 0.96, 40.48], [5.63, 14.01, 38.68], [0.87, 12.14, 38.07], [3.95, 14.01, 38.03], [2.25, 14.01, 37.42], [0.78, 12.14, 35.63], [2.19, 14.01, 34.99], [5.29, 12.15, 34.99], [3.59, 0.97, 34.35], [2.03, 14.0, 32.55], [3.43, 12.15, 31.91], [0.33, 14.01, 31.91], [4.84, 14.03, 31.27], [3.44, 12.13, 29.5], [4.68, 14.06, 28.83], [1.75, 12.25, 28.87], [6.17, 1.05, 28.05], [4.74, 14.0, 26.42], [5.91, 11.97, 25.98], [3.08, 13.66, 25.78], [1.45, 13.24, 25.1], [4.34, 0.95, 41.48], [5.6, 2.82, 41.05], [2.63, 0.96, 40.94], [0.89, 4.68, 40.48], [5.63, 2.82, 38.68], [0.87, 0.96, 38.07], [3.95, 2.82, 38.03], [2.25, 2.82, 37.42], [0.78, 0.95, 35.63], [2.19, 2.83, 34.99], [5.29, 0.96, 34.99], [3.59, 4.7, 34.35], [2.03, 2.81, 32.55], [3.43, 0.96, 31.91], [0.33, 2.82, 31.91], [4.84, 2.84, 31.27], [3.31, 1.08, 29.46], [4.82, 2.83, 28.86], [1.63, 1.09, 28.77], [6.2, 4.59, 28.01], [4.93, 2.85, 25.27], [0.13, 0.72, 25.59], [3.15, 2.9, 25.63], [1.39, 2.85, 25.21], [4.34, 4.68, 41.48], [5.6, 6.55, 41.05], [2.63, 4.69, 40.94], [0.89, 8.41, 40.48], [5.63, 6.55, 38.68], [0.87, 4.69, 38.07], [3.95, 6.55, 38.03], [2.25, 6.55, 37.42], [0.78, 4.68, 35.63], [2.19, 6.56, 34.99], [5.29, 4.69, 34.99], [3.59, 8.43, 34.35], [2.03, 6.54, 32.55], [3.43, 4.69, 31.91], [0.33, 6.55, 31.91], [4.84, 6.57, 31.27], [3.33, 4.61, 29.45], [4.77, 6.53, 28.83], [1.66, 4.58, 28.73], [0.03, 8.2, 28.33], [4.8, 6.61, 26.41], [0.09, 4.88, 25.55], [3.11, 6.95, 25.9], [1.46, 7.33, 25.25]], "relaxed_positions_A": [[3.1, 4.84, 6.72], [3.1, 3.09, 6.52], [1.55, 2.5, 7.29], [1.55, 0.6, 7.35], [1.55, 4.95, 9.2], [1.55, 3.06, 9.16], [6.2, 2.49, 10.04], [6.2, 0.59, 10.05], [3.1, 4.96, 11.84], [3.1, 3.07, 11.84], [1.55, 2.48, 12.74], [1.55, 0.58, 12.74], [1.55, 4.96, 14.53], [1.55, 3.07, 14.53], [0.0, 2.48, 15.42], [0.0, 0.58, 15.42], [3.1, 4.96, 17.21], [3.1, 3.07, 17.21], [1.55, 2.48, 18.11], [1.55, 0.58, 18.11], [1.57, 4.96, 19.9], [1.56, 3.07, 19.9], [-0.0, 2.46, 20.77], [-0.0, 0.57, 20.74], [3.11, 4.91, 22.63], [3.14, 3.04, 22.6], [1.56, 2.48, 23.42], [1.51, 0.65, 23.42], [3.1, 9.81, 6.72], [3.1, 8.06, 6.52], [1.55, 7.48, 7.29], [1.55, 5.58, 7.35], [1.55, 9.92, 9.2], [1.55, 8.04, 9.16], [6.2, 7.46, 10.04], [6.2, 5.56, 10.05], [3.1, 9.94, 11.84], [3.1, 8.04, 11.84], [1.55, 7.45, 12.74], [1.55, 5.55, 12.74], [1.55, 9.94, 14.53], [1.55, 8.04, 14.53], [0.0, 7.45, 15.42], [0.0, 5.55, 15.42], [3.1, 9.94, 17.21], [3.1, 8.04, 17.21], [1.55, 7.45, 18.11], [1.55, 5.55, 18.11], [1.56, 9.95, 19.93], [1.55, 8.05, 19.91], [0.01, 7.47, 20.79], [6.2, 5.58, 20.73], [3.06, 9.97, 22.77], [3.06, 8.03, 22.64], [1.56, 7.25, 23.48], [1.51, 5.42, 23.37], [3.1, 14.78, 6.72], [3.1, 13.03, 6.52], [1.55, 12.45, 7.29], [1.55, 10.55, 7.35], [1.55, 14.89, 9.2], [1.55, 13.01, 9.16], [6.2, 12.43, 10.04], [6.2, 10.53, 10.05], [3.1, 14.91, 11.84], [3.1, 13.01, 11.84], [1.55, 12.42, 12.74], [1.55, 10.52, 12.74], [1.55, 14.91, 14.53], [1.55, 13.01, 14.53], [0.0, 12.42, 15.42], [0.0, 10.52, 15.42], [3.1, 14.91, 17.21], [3.1, 13.01, 17.21], [1.55, 12.42, 18.11], [1.55, 10.52, 18.11], [1.57, 0.0, 19.9], [1.55, 13.01, 19.89], [0.01, 12.41, 20.77], [6.2, 10.51, 20.82], [3.11, 0.07, 22.69], [3.08, 13.07, 22.56], [1.57, 12.46, 23.48], [1.51, 10.61, 23.55], [6.2, 4.84, 6.72], [6.2, 3.09, 6.52], [4.65, 2.5, 7.29], [4.65, 0.6, 7.35], [4.65, 4.95, 9.2], [4.65, 3.06, 9.16], [3.1, 2.49, 10.04], [3.1, 0.59, 10.05], [6.2, 4.96, 11.84], [6.2, 3.07, 11.84], [4.65, 2.48, 12.74], [4.65, 0.58, 12.74], [4.65, 4.96, 14.53], [4.65, 3.07, 14.53], [3.1, 2.48, 15.42], [3.1, 0.58, 15.42], [6.2, 4.96, 17.21], [6.2, 3.07, 17.21], [4.65, 2.48, 18.11], [4.65, 0.58, 18.11], [4.64, 4.97, 19.89], [4.65, 3.07, 19.89], [3.12, 2.46, 20.79], [3.11, 0.57, 20.81], [0.01, 4.92, 22.46], [6.19, 3.06, 22.55], [4.68, 2.43, 23.47], [4.72, 0.58, 23.5], [6.2, 9.81, 6.72], [6.2, 8.06, 6.52], [4.65, 7.48, 7.29], [4.65, 5.58, 7.35], [4.65, 9.92, 9.2], [4.65, 8.04, 9.16], [3.1, 7.46, 10.04], [3.1, 5.56, 10.05], [6.2, 9.94, 11.84], [6.2, 8.04, 11.84], [4.65, 7.45, 12.74], [4.65, 5.55, 12.74], [4.65, 9.94, 14.53], [4.65, 8.04, 14.53], [3.1, 7.45, 15.42], [3.1, 5.55, 15.42], [6.2, 9.94, 17.21], [6.2, 8.04, 17.21], [4.65, 7.45, 18.11], [4.65, 5.55, 18.11], [4.64, 9.95, 19.93], [4.64, 8.05, 19.92], [3.08, 7.45, 20.79], [3.11, 5.56, 20.8], [0.02, 9.99, 22.67], [0.0, 8.05, 22.68], [4.62, 7.26, 23.17], [4.71, 5.5, 23.44], [6.2, 14.78, 6.72], [6.2, 13.03, 6.52], [4.65, 12.45, 7.29], [4.65, 10.55, 7.35], [4.65, 14.89, 9.2], [4.65, 13.01, 9.16], [3.1, 12.43, 10.04], [3.1, 10.53, 10.05], [6.2, 14.91, 11.84], [6.2, 13.01, 11.84], [4.65, 12.42, 12.74], [4.65, 10.52, 12.74], [4.65, 14.91, 14.53], [4.65, 13.01, 14.53], [3.1, 12.42, 15.42], [3.1, 10.52, 15.42], [6.2, 14.91, 17.21], [6.2, 13.01, 17.21], [4.65, 12.42, 18.11], [4.65, 10.52, 18.11], [4.64, 14.9, 19.9], [4.65, 13.0, 19.9], [3.08, 12.42, 20.77], [3.1, 10.52, 20.86], [0.01, 0.03, 22.54], [0.0, 13.04, 22.57], [4.62, 12.33, 23.12], [4.67, 10.58, 23.55], [4.38, 8.4, 41.58], [5.65, 10.27, 41.14], [2.68, 8.41, 41.04], [0.94, 12.14, 40.58], [5.68, 10.27, 38.78], [0.91, 8.41, 38.16], [3.99, 10.27, 38.13], [2.3, 10.27, 37.51], [0.83, 8.4, 35.73], [2.24, 10.28, 35.09], [5.34, 8.41, 35.08], [3.64, 12.15, 34.45], [2.07, 10.26, 32.65], [3.48, 8.41, 32.01], [0.38, 10.28, 32.0], [4.88, 10.29, 31.37], [3.48, 8.43, 29.56], [5.16, 10.27, 29.07], [1.79, 8.33, 28.92], [0.04, 12.4, 28.45], [4.47, 10.3, 26.82], [5.94, 8.65, 25.99], [2.69, 10.28, 26.86], [0.92, 10.27, 26.99], [4.38, 12.13, 41.58], [5.65, 14.0, 41.14], [2.68, 12.14, 41.04], [0.94, 0.95, 40.58], [5.68, 14.0, 38.78], [0.91, 12.14, 38.16], [3.99, 14.0, 38.13], [2.3, 14.0, 37.51], [0.83, 12.13, 35.73], [2.24, 14.01, 35.09], [5.34, 12.14, 35.08], [3.64, 0.97, 34.45], [2.07, 13.99, 32.65], [3.48, 12.14, 32.01], [0.38, 14.0, 32.0], [4.88, 14.02, 31.37], [3.47, 12.12, 29.57], [4.7, 14.05, 28.9], [1.78, 12.24, 28.96], [6.19, 1.04, 28.09], [4.73, 13.98, 26.46], [5.98, 11.98, 26.08], [3.09, 13.63, 25.8], [1.45, 13.27, 25.1], [4.38, 0.95, 41.58], [5.65, 2.82, 41.14], [2.68, 0.95, 41.04], [0.94, 4.68, 40.58], [5.68, 2.82, 38.78], [0.91, 0.95, 38.16], [3.99, 2.82, 38.13], [2.3, 2.81, 37.51], [0.83, 0.94, 35.73], [2.24, 2.82, 35.09], [5.34, 0.95, 35.08], [3.64, 4.7, 34.45], [2.07, 2.81, 32.65], [3.48, 0.96, 32.01], [0.38, 2.82, 32.0], [4.88, 2.83, 31.37], [3.32, 1.07, 29.53], [4.86, 2.83, 28.96], [1.65, 1.08, 28.82], [6.21, 4.59, 28.05], [4.92, 2.85, 25.29], [0.12, 0.71, 25.62], [3.15, 2.9, 25.65], [1.39, 2.86, 25.22], [4.38, 4.68, 41.58], [5.65, 6.54, 41.14], [2.68, 4.68, 41.04], [0.94, 8.41, 40.58], [5.68, 6.54, 38.78], [0.91, 4.68, 38.16], [3.99, 6.55, 38.13], [2.3, 6.54, 37.51], [0.83, 4.67, 35.73], [2.24, 6.55, 35.09], [5.34, 4.68, 35.08], [3.64, 8.43, 34.45], [2.07, 6.54, 32.65], [3.48, 4.68, 32.01], [0.38, 6.55, 32.0], [4.88, 6.56, 31.37], [3.33, 4.59, 29.52], [4.77, 6.52, 28.9], [1.68, 4.57, 28.78], [0.05, 8.18, 28.41], [4.78, 6.61, 26.46], [0.08, 4.88, 25.58], [3.1, 6.94, 25.92], [1.45, 7.3, 25.27]], "largest_force_eV_per_A": 0.014}, "notes_on_the_results": {"warnings": ["The joined cell has rearranged, moving an atom of O in LaCuO₂ by 1.8 Å, and another search could end elsewhere."]}, "run_times": ["structure search with the learned potential PET-MAD and D3 (264 atoms): 509 s on 16 vCPUs (Intel Xeon).", "r²SCAN+rVV10 potentials and edges of a bulk crystal in our DFT code, 2 runs (4 atoms): 4 to 9 s each on 16 vCPUs (AMD EPYC, Intel Xeon).", "HSE06 band edges of a bulk crystal in our DFT code, 2 runs (4 atoms): 7 to 8 s each on 16 vCPUs (AMD EPYC, Intel Xeon).", "r²SCAN+rVV10 relaxation of a slab in our DFT code, 3 runs (96 to 264 atoms): 109 to 2,492 s each on 16 vCPUs (AMD EPYC, Intel Xeon).", "r²SCAN+rVV10 single point of a slab in our DFT code, 3 runs (96 to 264 atoms): 79 to 495 s each on 16 vCPUs (Intel Xeon)."]}